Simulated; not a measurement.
{"title": "Ordered monolayers of R–CH=CH₂ (R = pentafluorophenyl) on Si(111), with one H on each top Si atom", "method": "Plane-wave PAW DFT in VASP 6.6.1, at 0 K with no vibrations. rev-vdW-DF2 relaxed the structures, and r²SCAN+rVV10, optB88-vdW and BEEF-vdW are single points on those. The three vdW-DFs use VASP's recommended PAW datasets at 500 eV, and r²SCAN+rVV10 harder ones at 600 eV. The single points have real-space projectors, a dipole correction and on a metal a finer mesh of k-points than the relaxations. Smearing is Gaussian, of 0.15 eV on a metal and otherwise 0.03, and energies are extrapolated to none. At each density, rigid molecules with extended chains were packed from random starts, the learned potential PET-MAD-S with D3 relaxed and varied the best of those, and DFT relaxed the lowest few. The free molecule is the lowest of up to four conformers, with its chain extended.", "known_errors": "This kind of calculation missed our marks against measured monolayers, each of which was compared at its measured density, or else at the one with the lowest energy per molecule. For 33 layers the change of work function was off by 0.5 to 0.6 eV (69 to 87%, by the functional), mostly too negative, which is about as poor as guessing one value. Only 8 of those were measured from a clean face, and there rev-vdW-DF2 was off by 0.4 eV (56%). The tilts of 22 were off by 23° (109%), mostly too large. The thicknesses of 13 were off by 18%, and the densities of 18 by 19%, both mostly too small. The energies are unchecked. A second, harder search of 55 random layers found a packing over 0.1 eV lower for 3 of them, by up to 0.3 eV (16%). It moved their changes of work function, which depend strongly on the packing, by about 0.14 eV (12%) on average, and by up to 1.6 eV. Finer k-points moved 16 layers' energies by at most 0.02 eV (0.3% on average). The layer is a perfect crystal with at most three molecules in its cell, on a flat face. So small a cell can space the heads unevenly, which overstates a layer's crowding. A real layer has disordered chains, domains and pinholes, and may rebuild the face, as thiolates do on Cu, Ag and Au by binding adatoms. The search started from the stated form of the head, with acidic protons free to move, so another form may be lower. No barrier to forming the layer, or to its falling apart, was calculated. The energies leave out the entropy that a gas loses on binding, and any solvent, so they don't by themselves say which density forms. ", "face": {"name": "Si(111), with one H on each top Si atom", "made": "The slab was cut from the bulk crystal, with 3 bilayers and an H-capped back. The lowest bilayer and its H are held. It keeps the lattice constants of r²SCAN+rVV10, and was relaxed again in each layer's own cell."}, "molecule": {"formula": "C₈H₃F₅", "smiles": "C=Cc1c(F)c(F)c(F)c(F)c1F", "R": "pentafluorophenyl"}, "equation": "Si–H* + R–CH=CH₂ → Si–CH₂CH₂R*", "notation": "* marks what is on the face, and a negative energy is downhill from the clean face and the gas. A tilt is from the face's normal, and the thickness runs from the clean face's highest atom to each molecule's highest, both other than H, and is averaged over the cell's molecules. The change of work function is that of the vacuum level over the face, against that under the slab. It leaves out band bending.", "layers": [{"molecules_per_nm²": 3.91, "area_per_molecule_Å²": 25.6, "molecules_in_the_cell": 2, "k_points": "2×3", "energy_of_the_equation_per_molecule_eV": {"rev-vdW-DF2": -1.84, "r²SCAN+rVV10": -1.96, "optB88-vdW": -2.04, "BEEF-vdW": -1.65}, "energy_per_area_in_rev-vdW-DF2_eV_per_nm²": -7.2, "change_of_work_function_eV": {"rev-vdW-DF2": 1.01, "r²SCAN+rVV10": 1.01, "optB88-vdW": 1.03, "BEEF-vdW": 1.04}, "tilt_of_each_tail_degrees": [13, 13], "thickness_Å": 8.3, "each_molecule's_bonds_to_the_face_Å": ["C–Si 1.92", "C–Si 1.92"], "packings_relaxed_with_the_potential": 80, "DFT's_other_packings_above_it_eV_per_molecule": [0.04, 0.07]}, {"molecules_per_nm²": 3.13, "area_per_molecule_Å²": 32.0, "molecules_in_the_cell": 2, "k_points": "2×3", "energy_of_the_equation_per_molecule_eV": {"rev-vdW-DF2": -1.71, "r²SCAN+rVV10": -1.82, "optB88-vdW": -1.86, "BEEF-vdW": -1.54}, "energy_per_area_in_rev-vdW-DF2_eV_per_nm²": -5.3, "change_of_work_function_eV": {"rev-vdW-DF2": 0.91, "r²SCAN+rVV10": 0.91, "optB88-vdW": 0.92, "BEEF-vdW": 0.94}, "tilt_of_each_tail_degrees": [4, 15], "thickness_Å": 8.3, "each_molecule's_bonds_to_the_face_Å": ["C–Si 1.92", "C–Si 1.92"], "packings_relaxed_with_the_potential": 80, "DFT's_other_packings_above_it_eV_per_molecule": [0.02, 0.04]}, {"molecules_per_nm²": 2.61, "area_per_molecule_Å²": 38.4, "molecules_in_the_cell": 1, "k_points": "3×3", "energy_of_the_equation_per_molecule_eV": {"rev-vdW-DF2": -1.63, "r²SCAN+rVV10": -1.72, "optB88-vdW": -1.75, "BEEF-vdW": -1.51}, "energy_per_area_in_rev-vdW-DF2_eV_per_nm²": -4.3, "change_of_work_function_eV": {"rev-vdW-DF2": 0.86, "r²SCAN+rVV10": 0.86, "optB88-vdW": 0.86, "BEEF-vdW": 0.88}, "tilt_of_each_tail_degrees": [20], "thickness_Å": 8.2, "each_molecule's_bonds_to_the_face_Å": ["C–Si 1.91"], "packings_relaxed_with_the_potential": 50, "DFT's_other_packings_above_it_eV_per_molecule": [0.05, 0.05]}], "between_the_densities": {"molecules_per_nm²_with_the_lowest_energy_per_molecule": {"rev-vdW-DF2": 3.91, "r²SCAN+rVV10": 3.91, "optB88-vdW": 3.91, "BEEF-vdW": 3.91}, "one_density_is_within_0.05_eV_of_the_lowest_in_every_method": true, "energy_of_each_added_molecule_eV": {"from 2.61 to 3.13 per nm²": {"rev-vdW-DF2": -2.1, "r²SCAN+rVV10": -2.4, "optB88-vdW": -2.4, "BEEF-vdW": -1.7}, "from 3.13 to 3.91 per nm²": {"rev-vdW-DF2": -2.3, "r²SCAN+rVV10": -2.5, "optB88-vdW": -2.8, "BEEF-vdW": -2.1}}, "note": "An added molecule's energy is a small difference between two layers, which magnifies their errors several times."}, "structure_of_one_layer": {"molecules_per_nm²": 3.13, "cell_Å": [[-7.687, 6.657, 0.0], [-5.766, -3.329, 0.0], [0.0, 0.0, 36.0]], "atoms_Å": ["Si -5.77 1.11 2.50 held", "H -5.77 1.11 1.00 held", "Si -7.69 0.00 3.28 held", "Si -3.84 0.00 5.64", "Si -5.76 -1.10 6.40", "Si -1.91 -1.12 8.81", "Si -3.86 -2.23 9.52", "H -3.92 -2.26 11.02", "Si -3.84 -2.22 2.50 held", "H -3.84 -2.22 1.00 held", "Si 0.00 0.00 3.28 held", "Si -9.61 3.33 5.63", "Si -11.53 2.22 6.41", "Si -7.69 2.23 8.81", "Si -9.62 1.11 9.56", "H -9.65 1.11 11.07", "Si -1.92 1.11 2.50 held", "H -1.92 1.11 1.00 held", "Si -3.84 0.00 3.28 held", "Si -0.00 -0.00 5.63", "Si -1.92 -1.11 6.44", "Si -11.53 2.21 8.75", "Si -7.66 4.45 9.61", "Si -7.69 4.44 2.50 held", "H -7.69 4.44 1.00 held", "Si -9.61 3.33 3.28 held", "Si -5.77 3.32 5.64", "Si -7.69 2.23 6.45", "Si -3.86 2.20 8.82", "Si -5.79 1.09 9.61", "Si -9.61 1.11 2.50 held", "H -9.61 1.11 1.00 held", "Si -5.77 3.33 3.28 held", "Si -7.70 0.01 5.64", "Si -3.85 2.21 6.45", "Si -5.76 -1.09 8.75", "Si -1.90 1.11 9.54", "H -1.81 1.15 11.04", "C -5.91 1.02 11.53", "C -4.55 0.81 12.21", "C -4.64 0.68 13.71", "C -4.77 1.81 14.52", "F -4.86 3.04 13.94", "C -4.79 1.74 15.91", "F -4.90 2.86 16.66", "C -4.69 0.50 16.54", "F -4.69 0.41 17.88", "C -4.56 -0.65 15.76", "F -4.42 -1.86 16.35", "C -4.56 -0.54 14.37", "F -4.42 -1.69 13.64", "H -6.37 1.96 11.89", "H -6.61 0.21 11.79", "H -4.06 -0.10 11.82", "H -3.89 1.66 11.98", "C -7.52 4.65 11.51", "C -8.69 4.09 12.34", "C -8.60 4.47 13.79", "C -8.88 5.77 14.22", "F -9.24 6.70 13.30", "C -8.83 6.15 15.55", "F -9.13 7.42 15.91", "C -8.48 5.21 16.52", "F -8.43 5.57 17.82", "C -8.19 3.90 16.14", "F -7.86 2.99 17.07", "C -8.25 3.56 14.79", "F -7.96 2.27 14.45", "H -6.56 4.21 11.85", "H -7.42 5.74 11.69", "H -9.64 4.49 11.94", "H -8.74 3.00 12.25"]}, "run_times": ["rev-vdW-DF2 relaxation of a molecule in VASP, with the learned potential PET-MAD-S choosing the steps (16 atoms): 183 s on 32 vCPUs (AMD EPYC).", "single points of a molecule in VASP, in rev-vdW-DF2, optB88-vdW, BEEF-vdW (16 atoms): 781 s on 32 vCPUs (Intel Xeon).", "single points of a molecule in VASP, in r²SCAN+rVV10 (16 atoms): 288 s on 32 vCPUs (AMD EPYC).", "search over packings with the learned potential PET-MAD-S and D3, 2 runs (64 to 72 atoms): 281 to 414 s each on 32 vCPUs (AMD EPYC, Intel Xeon).", "rev-vdW-DF2 relaxation in VASP, with the learned potential PET-MAD-S choosing the steps, 6 runs (64 to 72 atoms): 228 to 487 s each on 32 vCPUs (AMD EPYC, Intel Xeon).", "rev-vdW-DF2 relaxation in VASP, with the learned potential PET-MAD-S choosing the steps, 10 runs (24 to 40 atoms): 157 to 338 s each on 16 vCPUs (AMD EPYC, Intel Xeon).", "single points in VASP, in rev-vdW-DF2, optB88-vdW, BEEF-vdW, 2 runs (64 to 72 atoms): 253 to 369 s each on 32 vCPUs (AMD EPYC).", "single points in VASP, in r²SCAN+rVV10, 6 runs (24 to 72 atoms): 136 to 627 s each on 32 vCPUs (AMD EPYC, Intel Xeon).", "single points in VASP, in rev-vdW-DF2, with spin, 2 runs (64 to 72 atoms): 178 to 298 s each on 32 vCPUs (AMD EPYC).", "single points in VASP, in rev-vdW-DF2, optB88-vdW, BEEF-vdW, 4 runs (24 to 40 atoms): 226 to 388 s each on 16 vCPUs (AMD EPYC, Intel Xeon).", "search over packings with the learned potential PET-MAD-S and D3 (40 atoms): 158 s on 16 vCPUs (AMD EPYC).", "single points in VASP, in rev-vdW-DF2, with spin (40 atoms): 320 s on 16 vCPUs (AMD EPYC)."]}